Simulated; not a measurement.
{"material": "R-3m KNdS₂(0001) on Imma MgB₇(011)", "family": "junctions of semiconductors and insulators", "design": {"substrate": "MgB7", "film": "KNdS2", "fit": 1}, "method": "One abrupt interface between two stoichiometric slabs in vacuum, at 0 K, with the film strained to the substrate. Indices are on the axes of each space group's standard setting. Each crystal was relaxed beforehand in r²SCAN+rVV10 in VASP. The learned potential PET-MAD ranked its faces and endings, and with D3 chose the arrangement, and but for magnetic metals and some other magnets set the film's thinning and inner displacements and each slab's far face, which DFT holds as they are. r²SCAN+rVV10 in our DFT code (PAW, 480 eV, dipole correction) relaxed up to 6 Å on each side of the interface, and the same atoms of each slab alone, for up to three pairs of endings. The values are those of the pair with the highest work of separation less the cost of its two cuts, which is the potential's less what the bare slabs gain in DFT. Band edges are those of the unstrained bulk crystals in HSE06, plus any spin–orbit shift from r²SCAN in VASP, lined up by the atoms' potentials in each slab's middle, and followed to the interface along any field there.", "check_against_measurements": {"summary": "The valence offsets were compared with published measurements on 103 pairs, whatever face was measured, and the conduction offsets on 40, many of them derived from measured gaps. They were 0.91 and 0.93 eV off (root mean square). Half of the valence offsets were within 0.38 eV, but 19 missed by over 1 eV, and the worst by 3.9 eV. Sorted afterwards, those with a face that is said to be made neutral by a partly filled plane, or with a warning of a field, did no better than predicting no change, and those with a gap of over 6 eV were about 1.2 eV off. The work and the dipole are unchecked. About a fifth of the library was added after this comparison: most of its magnets, ordered alloys and semimetals, every crystal of over 24 atoms, and those with Pr, Nd or a noble gas.", "properties": {"valence offset": {"bar": "missed, with a mean error in a change of 0.92 eV, against a bar of 0.35 and 1.76 for predicting no change", "least_change_taken_as_resolved": "0.95 eV"}, "conduction offset": {"bar": "missed, with a mean error in a change of 0.70 eV, against a bar of 0.35 and 1.42 for predicting no change", "least_change_taken_as_resolved": "0.95 eV"}}}, "known_limit": "Our DFT code often warns that a k-mesh, which is shifted off Γ, lacks the crystal's symmetry. For 107 bulk crystals with that warning, the HSE06 gaps were within 0.1 eV of VASP's. Its effect on the slabs is untested.", "warnings": ["The 4f electrons of Nd are held in the core, as for a trivalent atom, by pslibrary's PAW files with an added f projector that was set by agreement with VASP.", "Only those faces of MgB₇ that have small cells were tried, so it may have one of lower energy.", "In real KNdS₂, 4f levels can lie inside this gap, which may then be narrower, and neither code has them.", "Nothing tests how far the two crystals would react in time, or whether this interface could be grown. Other faces, endings or oxygen contents can give very different values."], "caution": "Some of these results are doubtful; see the notes after them.", "substrate": {"formula": "MgB7", "space_group": "Imma", "lattice_lengths_A": [5.954, 10.416, 8.092], "face": "(011)", "cells_in_the_ending": 1, "outer_planes_before_relaxing": "MgB₅, B₄ at 1.1 Å, B at 1.3 Å, B at 2.0 Å", "on_the_relaxed_bare_face": "each element's outermost atom lies at a depth of 0.0 Å for B and 0.2 Å for Mg", "hse06_gap_eV": 2.15, "r2scan_rvv10_gap_without_spin_orbit_coupling_eV": 1.67, "spin_orbit_coupling_included": false, "bare_ionisation_energy_eV": 5.93, "bare_electron_affinity_eV": 3.77}, "film": {"formula": "KNdS2", "space_group": "R-3m", "lattice_lengths_A": [4.172, 4.172, 21.868], "face": "(0001)", "cells_in_the_ending": 2, "outer_planes_before_relaxing": "K, S₂ at 2.1 Å", "on_the_relaxed_bare_face": "each element's outermost atom lies at a depth of 0.0 Å for K, 1.8 Å for S and 3.3 Å for Nd", "note": "The lattice lengths are the unstrained crystal's, and the bare levels the strained film's.", "hse06_gap_eV": 3.07, "r2scan_rvv10_gap_without_spin_orbit_coupling_eV": 2.53, "spin_orbit_coupling_included": true, "bare_ionisation_energy_eV": 2.64, "bare_electron_affinity_eV": -0.43}, "fit": "8 cells of KNdS₂(0001) on 3 of MgB₇(011), with [1-100] along [1-11], in 117.8 Å² and 384 atoms; the film is strained by +0.2% and −2.5% in the plane and +1.1% along its normal", "values": {"valence_offset_eV": 0.47, "conduction_offset_eV": 1.39, "work_of_separation_J_per_m2": 0.45, "shortest_distance_across_A": 2.96, "interface_dipole_eV": -2.82, "alignment": "staggered (type II), with the lower conduction edge in MgB₇ and the higher valence edge in KNdS₂"}, "standard_errors": {}, "definitions": {"valence_offset_eV": "The film's valence edge less the substrate's.", "conduction_offset_eV": "The film's conduction edge less the substrate's.", "work_of_separation_J_per_m2": "The energy to part the interface into two relaxed slabs, with the film still strained.", "shortest_distance_across_A": "The shortest distance between an atom of the substrate and one of the film.", "interface_dipole_eV": "How far joining raises the film's levels against the substrate's, from where a common vacuum level puts them."}, "search": ["the learned potential PET-MAD, with D3's dispersion, relaxed 32 placings, and has a work of separation of 0.70 J/m² for this one", "MgB₇ ends, before relaxing and in one cell of its face, in MgB₅, B₄ at 1.1 Å, B at 1.3 Å, B at 2.0 Å", "KNdS₂(0001) is made neutral by a partly filled outer plane, and ends, before relaxing and in 2 cells of its face, in K, S₂ at 2.1 Å", "the potential has no spin, and was given La in place of Nd"], "other_endings": [], "bonding": "shortest distance across 2.96 Å (K–B, the film's atom first); contacts within 1.17 times their covalent radii and 0.7 Å of both atoms' shortest: K–B 7.6 per nm² at 2.96–3.26 Å", "structure": {"cell_A": [[-2.977, 6.595, 0.0], [-14.886, -6.595, 0.0], [0.0, 0.0, 56.0]], "symbols": "B B Mg B B B B B B B B B B B B Mg Mg B B B B B B B B B B B B Mg B B B B Mg B B B B B B B B B B B B Mg Mg B B B B B B B B B B B B Mg B B B B Mg B B B B B B B B B B B B Mg Mg B B B B B B B B B B B B Mg B B B B Mg B B B B B B B B B B B B Mg Mg B B B B B B B B B B B B Mg B B B B Mg B B B B B B B B B B B B Mg Mg B B B B B B B B B B B B Mg B B B B Mg B B B B B B B B B B B B Mg Mg B B B B B B B B B B B B Mg B B B B Mg B B B B B B B B B B B B Mg Mg B B B B B B B B B B B B Mg B B B B Mg B B B B B B B B B B B B Mg Mg B B B B B B B B B B B B Mg B B B B Mg B B B B B B B B B B B B Mg Mg B B B B B B B B B B B B Mg B B K S S Nd Nd S S K K S S Nd Nd S S K K S S Nd Nd S S K K S S Nd Nd S S K K S S Nd Nd S S K K S S Nd Nd S S K K S S Nd Nd S S K K S S Nd Nd S S K K S S Nd Nd S S K K S S Nd Nd S S K K S S Nd Nd S S K K S S Nd Nd S S K", "substrate_atoms": 288, "positions_from_the_learned_potential_A": [[-8.08, 2.18, 6.99], [-9.78, 2.18, 6.99], [-5.93, -2.18, 7.14], [-10.31, 0.4, 7.04], [-7.55, 0.41, 7.04], [-2.98, -0.61, 7.28], [-5.95, 0.29, 7.57], [-8.93, 1.0, 7.91], [-5.04, 2.99, 7.96], [-6.86, 2.99, 7.96], [-5.95, 4.53, 8.2], [-5.96, 1.72, 8.79], [-4.5, 4.09, 9.24], [-7.4, 4.1, 9.25], [-5.95, -1.73, 9.38], [-4.49, -0.09, 9.34], [-1.47, -0.09, 9.34], [-8.93, 1.47, 9.68], [-7.42, 2.37, 9.63], [-10.44, 2.37, 9.63], [-5.95, 4.81, 10.05], [-5.95, 1.98, 10.63], [-6.87, 3.52, 10.9], [-5.03, 3.52, 10.9], [-5.95, -1.04, 10.98], [-2.98, -0.21, 10.94], [-5.95, 0.64, 11.71], [-4.48, -0.43, 11.84], [-1.47, -0.43, 11.84], [-8.93, 1.88, 11.89], [-6.88, -2.19, 11.99], [-5.03, -2.19, 11.99], [-10.98, 0.48, 13.26], [-6.88, 0.48, 13.26], [-5.95, 3.01, 13.35], [-4.45, 5.32, 13.41], [-4.48, -1.27, 13.41], [-5.95, -2.34, 13.53], [-5.95, 5.15, 14.26], [-5.95, -0.66, 14.28], [-8.0, 1.35, 14.36], [-9.86, 1.35, 14.36], [-8.93, 2.88, 14.6], [-8.93, 0.07, 15.22], [-7.46, 2.5, 15.6], [-10.4, 2.5, 15.6], [-5.95, 3.37, 15.65], [-4.47, 4.93, 15.82], [-4.47, -1.67, 15.82], [-5.95, -0.11, 15.98], [-10.4, 0.77, 16.03], [-7.46, 0.77, 16.03], [-8.93, 3.19, 16.41], [-8.93, 0.38, 17.04], [-9.86, 1.92, 17.27], [-8.0, 1.92, 17.27], [-5.95, 3.92, 17.36], [-5.95, -1.89, 17.37], [-2.98, -0.99, 18.1], [-4.48, 4.53, 18.23], [-7.43, 4.53, 18.23], [-5.95, 0.25, 18.28], [-6.88, 2.78, 18.38], [-5.03, 2.78, 18.38], [-5.03, 5.45, 19.65], [-3.9, -1.15, 19.65], [-8.93, 1.38, 19.74], [-7.43, 3.69, 19.8], [-4.48, 3.69, 19.8], [-5.95, 2.62, 19.92], [-8.93, 3.46, 20.69], [-5.96, 4.3, 20.65], [-5.04, -0.27, 20.74], [-0.92, -0.26, 20.73], [-5.96, 1.28, 21.01], [-5.95, -1.56, 21.59], [-10.44, 0.89, 22.0], [-7.42, 0.89, 22.0], [-8.93, 1.78, 21.95], [-7.43, 3.35, 22.31], [-7.46, -3.25, 22.29], [-5.96, 4.97, 22.26], [-4.43, 5.76, 22.38], [-4.5, -0.84, 22.4], [-5.96, 1.54, 22.85], [-5.95, -1.28, 23.44], [-6.87, 0.26, 23.67], [-11.0, 0.27, 23.67], [-8.94, 2.25, 23.71], [-5.96, 2.98, 24.03], [-8.93, 3.86, 24.37], [-7.56, 2.83, 24.6], [-10.32, 2.85, 24.59], [-2.8, -1.18, 24.46], [-9.78, 1.09, 24.65], [-8.09, 1.08, 24.65], [-2.13, 2.18, 6.99], [-3.83, 2.18, 6.99], [-2.95, 4.42, 7.14], [-4.35, 0.4, 7.04], [-1.6, 0.41, 7.04], [-14.89, -0.61, 7.28], [-14.89, -6.31, 7.57], [-2.98, 1.0, 7.91], [-13.98, -3.61, 7.96], [-15.8, -3.61, 7.96], [-14.88, -2.07, 8.2], [-14.89, -4.88, 8.79], [-13.43, -2.5, 9.24], [-16.33, -2.5, 9.25], [-2.98, 4.87, 9.38], [-16.4, -0.09, 9.34], [-13.37, -0.09, 9.34], [-2.98, 1.47, 9.68], [-1.47, 2.37, 9.63], [-4.49, 2.37, 9.63], [-14.89, -1.79, 10.05], [-14.89, -4.62, 10.63], [-15.8, -3.07, 10.9], [-13.97, -3.07, 10.9], [-2.98, 5.56, 10.98], [-14.89, -0.21, 10.94], [-14.89, -5.96, 11.71], [-16.39, -0.43, 11.84], [-13.38, -0.43, 11.84], [-2.98, 1.88, 11.89], [-3.9, 4.41, 11.99], [-2.05, 4.41, 11.99], [-5.03, 0.48, 13.26], [-0.93, 0.48, 13.26], [-14.89, -3.58, 13.35], [-13.38, -1.27, 13.41], [-16.39, -1.27, 13.41], [-2.98, 4.25, 13.53], [-14.89, -1.45, 14.26], [-2.98, 5.94, 14.28], [-2.05, 1.35, 14.36], [-3.9, 1.35, 14.36], [-2.98, 2.88, 14.6], [-2.98, 0.07, 15.22], [-1.51, 2.5, 15.6], [-4.45, 2.5, 15.6], [-14.89, -3.23, 15.65], [-13.4, -1.67, 15.82], [-16.37, -1.67, 15.82], [-2.98, 6.49, 15.98], [-4.45, 0.77, 16.03], [-1.51, 0.77, 16.03], [-2.98, 3.19, 16.41], [-2.98, 0.38, 17.04], [-3.9, 1.92, 17.27], [-2.05, 1.92, 17.27], [-14.89, -2.68, 17.36], [-2.98, 4.71, 17.37], [-14.89, -0.99, 18.1], [-13.42, -2.06, 18.23], [-16.36, -2.06, 18.23], [-14.89, -6.35, 18.28], [-15.81, -3.82, 18.38], [-13.96, -3.82, 18.38], [-13.96, -1.15, 19.65], [-15.81, -1.15, 19.65], [-2.98, 1.38, 19.74], [-16.36, -2.9, 19.8], [-13.42, -2.9, 19.8], [-14.89, -3.97, 19.92], [-2.98, 3.47, 20.69], [-14.89, -2.29, 20.65], [-16.94, -0.26, 20.73], [-12.83, -0.26, 20.74], [-14.89, -5.32, 21.0], [-2.98, 5.05, 21.58], [-4.49, 0.89, 22.01], [-1.47, 0.9, 21.99], [-2.98, 1.78, 21.95], [-16.36, -3.26, 22.26], [-4.5, 3.34, 22.28], [-14.89, -1.65, 22.28], [-13.37, -0.84, 22.4], [-16.41, -0.84, 22.39], [-14.88, -5.04, 22.83], [-2.98, 5.34, 23.44], [-0.91, 0.29, 23.65], [-5.04, 0.26, 23.67], [-2.99, 2.27, 23.69], [-14.9, -3.55, 23.95], [-2.99, 3.88, 24.38], [-1.6, 2.88, 24.55], [-4.36, 2.86, 24.6], [-14.99, -1.09, 24.43], [-3.81, 1.09, 24.64], [-2.12, 1.11, 24.62], [-11.06, -4.42, 6.99], [-12.76, -4.42, 6.99], [-11.89, -2.18, 7.14], [-16.26, 0.4, 7.04], [-13.51, 0.41, 7.04], [-8.93, -0.61, 7.28], [-11.91, 0.29, 7.57], [-14.89, 1.0, 7.91], [-11.0, 2.99, 7.96], [-9.84, -3.61, 7.96], [-8.93, -2.07, 8.2], [-11.91, 1.72, 8.79], [-7.48, -2.5, 9.24], [-10.38, -2.5, 9.25], [-11.91, -1.73, 9.38], [-10.45, -0.09, 9.34], [-7.42, -0.09, 9.34], [-11.91, -5.12, 9.68], [-10.4, -4.23, 9.63], [-13.42, -4.23, 9.63], [-8.93, -1.79, 10.05], [-11.91, 1.98, 10.63], [-9.85, -3.07, 10.9], [-8.01, -3.07, 10.9], [-11.91, -1.04, 10.98], [-8.93, -0.21, 10.94], [-11.91, 0.64, 11.71], [-10.44, -0.43, 11.84], [-7.43, -0.43, 11.84], [-11.91, -4.72, 11.89], [-12.84, -2.19, 11.99], [-10.98, -2.19, 11.99], [-13.96, -6.11, 13.26], [-12.84, 0.48, 13.26], [-8.93, -3.58, 13.35], [-7.43, -1.27, 13.41], [-10.44, -1.27, 13.41], [-11.91, -2.34, 13.53], [-8.93, -1.45, 14.26], [-11.91, -0.66, 14.28], [-13.96, 1.35, 14.36], [-12.84, -5.25, 14.36], [-11.91, -3.72, 14.6], [-14.89, 0.07, 15.22], [-10.44, -4.1, 15.6], [-13.38, -4.1, 15.6], [-8.93, -3.23, 15.65], [-7.44, -1.67, 15.82], [-10.42, -1.67, 15.82], [-11.91, -0.11, 15.98], [-13.38, -5.83, 16.03], [-13.42, 0.77, 16.03], [-11.91, -3.41, 16.41], [-14.89, 0.38, 17.04], [-12.84, -4.68, 17.27], [-10.98, -4.68, 17.27], [-8.93, -2.68, 17.36], [-11.91, -1.89, 17.37], [-8.93, -0.99, 18.1], [-7.46, -2.06, 18.23], [-10.4, -2.06, 18.23], [-11.91, 0.25, 18.28], [-9.86, -3.82, 18.38], [-10.98, 2.78, 18.38], [-8.0, -1.15, 19.65], [-9.86, -1.15, 19.65], [-11.91, -5.21, 19.74], [-10.4, -2.9, 19.8], [-7.46, -2.9, 19.8], [-11.91, 2.62, 19.92], [-11.91, -3.12, 20.68], [-8.93, -2.29, 20.65], [-10.99, -0.26, 20.74], [-6.87, -0.27, 20.74], [-11.91, 1.28, 21.01], [-11.91, -1.55, 21.59], [-13.42, -5.7, 22.0], [-13.38, 0.89, 22.0], [-11.91, -4.81, 21.95], [-10.4, -3.26, 22.28], [-13.41, -3.25, 22.27], [-8.93, -1.64, 22.27], [-7.41, -0.85, 22.39], [-10.46, -0.84, 22.39], [-11.91, 1.54, 22.84], [-11.92, -1.27, 23.43], [-12.83, 0.28, 23.67], [-16.95, 0.29, 23.66], [-11.91, -4.32, 23.69], [-8.93, -3.59, 24.0], [-11.92, -2.72, 24.36], [-10.53, -3.73, 24.59], [-13.31, -3.74, 24.57], [-8.96, -1.16, 24.45], [-12.78, -5.46, 24.67], [-14.04, 1.12, 24.67], [-12.15, -3.05, 49.01], [-14.17, 1.43, 47.16], [-14.52, -2.74, 47.22], [-13.17, -0.76, 45.63], [-13.53, -4.91, 45.54], [-12.19, -2.93, 43.97], [-15.52, -0.51, 43.97], [-14.54, -2.66, 41.88], [-14.17, 1.46, 41.88], [-13.54, -4.88, 39.76], [-13.17, -0.75, 39.76], [-15.53, -0.47, 38.2], [-12.18, -2.94, 38.2], [-14.54, -2.65, 36.63], [-14.17, 1.47, 36.63], [-13.17, -0.74, 34.51], [-13.55, -4.86, 34.51], [-12.16, -2.93, 32.48], [-15.53, -0.44, 32.5], [-14.16, 1.45, 30.84], [-14.54, -2.62, 30.86], [-13.13, -0.7, 29.25], [-13.56, -4.8, 29.31], [-12.09, -3.05, 27.33], [-8.43, -1.4, 49.01], [-10.45, 3.07, 47.16], [-10.8, -1.09, 47.22], [-9.45, 0.89, 45.63], [-9.81, -3.26, 45.54], [-8.47, -1.28, 43.97], [-11.8, 1.14, 43.97], [-10.82, -1.02, 41.88], [-10.44, 3.11, 41.88], [-9.82, -3.23, 39.76], [-9.45, 0.89, 39.76], [-11.81, 1.18, 38.2], [-8.46, -1.29, 38.2], [-10.82, -1.0, 36.63], [-10.45, 3.12, 36.63], [-9.45, 0.91, 34.51], [-9.82, -3.21, 34.51], [-8.47, -1.28, 32.52], [-11.81, 1.19, 32.48], [-10.41, 3.15, 30.83], [-10.79, -0.98, 30.84], [-9.44, 0.97, 29.33], [-9.82, -3.19, 29.31], [-11.67, 1.38, 27.15], [-4.71, 0.25, 49.01], [-6.73, 4.72, 47.16], [-7.07, 0.55, 47.22], [-5.73, 2.54, 45.63], [-6.09, -1.61, 45.54], [-4.75, 0.37, 43.97], [-8.07, 2.79, 43.97], [-7.09, 0.63, 41.88], [-6.72, 4.76, 41.88], [-6.1, -1.58, 39.76], [-5.73, 2.54, 39.76], [-8.09, 2.83, 38.2], [-4.74, 0.36, 38.2], [-7.1, 0.65, 36.63], [-6.72, 4.77, 36.63], [-5.73, 2.56, 34.51], [-6.1, -1.57, 34.51], [-4.74, 0.38, 32.52], [-8.09, 2.88, 32.51], [-6.74, 4.81, 30.78], [-7.11, 0.68, 30.89], [-5.74, 2.62, 29.39], [-6.15, -1.47, 29.33], [-5.84, 0.74, 27.02], [-0.99, 1.9, 49.01], [-3.0, 6.37, 47.16], [-3.35, 2.2, 47.22], [-2.01, 4.19, 45.63], [-2.37, 0.04, 45.54], [-1.03, 2.02, 43.97], [-4.35, 4.44, 43.97], [-3.37, 2.28, 41.88], [-3.0, 6.4, 41.88], [-2.38, 0.07, 39.76], [-2.01, 4.19, 39.76], [-4.37, 4.48, 38.2], [-1.02, 2.01, 38.2], [-3.38, 2.3, 36.63], [-3.0, 6.42, 36.63], [-2.01, 4.21, 34.51], [-2.38, 0.08, 34.51], [-0.99, 2.03, 32.5], [-4.38, 4.53, 32.5], [-3.03, 6.41, 30.81], [-3.39, 2.33, 30.88], [-1.99, 4.25, 29.36], [-2.41, 0.18, 29.31], [-1.08, 2.1, 27.32]], "relaxed_positions_A": [[-8.08, 2.18, 6.99], [-9.78, 2.18, 6.99], [-5.93, -2.18, 7.14], [-10.31, 0.4, 7.04], [-7.55, 0.41, 7.04], [-2.98, -0.61, 7.28], [-5.95, 0.29, 7.57], [-8.93, 1.0, 7.91], [-5.04, 2.99, 7.96], [-6.86, 2.99, 7.96], [-5.95, 4.53, 8.2], [-5.96, 1.72, 8.79], [-4.5, 4.09, 9.24], [-7.4, 4.1, 9.25], [-5.95, -1.73, 9.38], [-4.49, -0.09, 9.34], [-1.47, -0.09, 9.34], [-8.93, 1.47, 9.68], [-7.42, 2.37, 9.63], [-10.44, 2.37, 9.63], [-5.95, 4.81, 10.05], [-5.95, 1.98, 10.63], [-6.87, 3.52, 10.9], [-5.03, 3.52, 10.9], [-5.95, -1.04, 10.98], [-2.98, -0.21, 10.94], [-5.95, 0.64, 11.71], [-4.48, -0.43, 11.84], [-1.47, -0.43, 11.84], [-8.93, 1.88, 11.89], [-6.88, -2.19, 11.99], [-5.03, -2.19, 11.99], [-10.98, 0.48, 13.26], [-6.88, 0.48, 13.26], [-5.95, 3.01, 13.35], [-4.45, 5.32, 13.41], [-4.48, -1.27, 13.41], [-5.95, -2.34, 13.53], [-5.95, 5.15, 14.26], [-5.95, -0.66, 14.28], [-8.0, 1.35, 14.36], [-9.86, 1.35, 14.36], [-8.93, 2.88, 14.6], [-8.93, 0.07, 15.22], [-7.46, 2.5, 15.6], [-10.4, 2.5, 15.6], [-5.95, 3.37, 15.65], [-4.47, 4.93, 15.82], [-4.47, -1.67, 15.82], [-5.95, -0.11, 15.98], [-10.4, 0.77, 16.03], [-7.46, 0.77, 16.03], [-8.93, 3.19, 16.41], [-8.93, 0.38, 17.04], [-9.86, 1.92, 17.27], [-8.0, 1.92, 17.27], [-5.95, 3.92, 17.36], [-5.95, -1.89, 17.37], [-2.98, -0.99, 18.1], [-4.48, 4.53, 18.23], [-7.43, 4.53, 18.23], [-5.95, 0.25, 18.28], [-6.88, 2.78, 18.38], [-5.03, 2.78, 18.38], [-5.03, 5.45, 19.65], [-3.9, -1.15, 19.65], [-8.93, 1.38, 19.74], [-7.43, 3.69, 19.8], [-4.48, 3.69, 19.8], [-5.95, 2.62, 19.92], [-8.93, 3.47, 20.69], [-5.95, 4.29, 20.65], [-5.04, -0.27, 20.75], [-0.92, -0.26, 20.74], [-5.96, 1.27, 21.01], [-5.96, -1.56, 21.56], [-10.44, 0.9, 22.04], [-7.43, 0.87, 22.02], [-8.93, 1.77, 21.96], [-7.43, 3.36, 22.36], [-7.48, -3.27, 22.3], [-5.94, 5.0, 22.28], [-4.41, 5.77, 22.39], [-4.51, -0.86, 22.4], [-5.99, 1.47, 22.9], [-5.95, -1.35, 23.39], [-6.89, 0.17, 23.7], [-11.0, 0.21, 23.71], [-8.94, 2.11, 23.77], [-5.95, 2.9, 24.17], [-8.98, 3.74, 24.24], [-7.52, 2.57, 24.65], [-10.3, 2.7, 24.66], [-2.34, -1.32, 24.71], [-9.79, 0.97, 24.75], [-8.09, 0.93, 24.75], [-2.13, 2.18, 6.99], [-3.83, 2.18, 6.99], [-2.95, 4.42, 7.14], [-4.35, 0.4, 7.04], [-1.6, 0.41, 7.04], [-14.89, -0.61, 7.28], [-14.89, -6.31, 7.57], [-2.98, 1.0, 7.91], [-13.98, -3.61, 7.96], [-15.8, -3.61, 7.96], [-14.88, -2.07, 8.2], [-14.89, -4.88, 8.79], [-13.43, -2.5, 9.24], [-16.33, -2.5, 9.25], [-2.98, 4.87, 9.38], [-16.4, -0.09, 9.34], [-13.37, -0.09, 9.34], [-2.98, 1.47, 9.68], [-1.47, 2.37, 9.63], [-4.49, 2.37, 9.63], [-14.89, -1.79, 10.05], [-14.89, -4.62, 10.63], [-15.8, -3.07, 10.9], [-13.97, -3.07, 10.9], [-2.98, 5.56, 10.98], [-14.89, -0.21, 10.94], [-14.89, -5.96, 11.71], [-16.39, -0.43, 11.84], [-13.38, -0.43, 11.84], [-2.98, 1.88, 11.89], [-3.9, 4.41, 11.99], [-2.05, 4.41, 11.99], [-5.03, 0.48, 13.26], [-0.93, 0.48, 13.26], [-14.89, -3.58, 13.35], [-13.38, -1.27, 13.41], [-16.39, -1.27, 13.41], [-2.98, 4.25, 13.53], [-14.89, -1.45, 14.26], [-2.98, 5.94, 14.28], [-2.05, 1.35, 14.36], [-3.9, 1.35, 14.36], [-2.98, 2.88, 14.6], [-2.98, 0.07, 15.22], [-1.51, 2.5, 15.6], [-4.45, 2.5, 15.6], [-14.89, -3.23, 15.65], [-13.4, -1.67, 15.82], [-16.37, -1.67, 15.82], [-2.98, 6.49, 15.98], [-4.45, 0.77, 16.03], [-1.51, 0.77, 16.03], [-2.98, 3.19, 16.41], [-2.98, 0.38, 17.04], [-3.9, 1.92, 17.27], [-2.05, 1.92, 17.27], [-14.89, -2.68, 17.36], [-2.98, 4.71, 17.37], [-14.89, -0.99, 18.1], [-13.42, -2.06, 18.23], [-16.36, -2.06, 18.23], [-14.89, -6.35, 18.28], [-15.81, -3.82, 18.38], [-13.96, -3.82, 18.38], [-13.96, -1.15, 19.65], [-15.81, -1.15, 19.65], [-2.98, 1.38, 19.74], [-16.36, -2.9, 19.8], [-13.42, -2.9, 19.8], [-14.89, -3.97, 19.92], [-2.98, 3.5, 20.68], [-14.89, -2.3, 20.66], [-16.94, -0.26, 20.74], [-12.84, -0.25, 20.75], [-14.88, -5.31, 20.99], [-2.97, 5.05, 21.59], [-4.49, 0.87, 22.02], [-1.47, 0.9, 22.0], [-2.99, 1.76, 21.99], [-16.39, -3.25, 22.33], [-4.51, 3.31, 22.25], [-14.89, -1.66, 22.31], [-13.37, -0.85, 22.41], [-16.4, -0.84, 22.38], [-14.86, -5.06, 22.87], [-2.96, 5.34, 23.41], [-0.89, 0.29, 23.65], [-5.06, 0.2, 23.69], [-3.03, 2.22, 23.76], [-14.9, -3.58, 24.06], [-2.98, 3.9, 24.44], [-1.63, 2.8, 24.65], [-4.36, 3.04, 24.6], [-15.05, -1.17, 24.55], [-3.71, 0.83, 24.57], [-2.09, 1.07, 24.71], [-11.06, -4.42, 6.99], [-12.76, -4.42, 6.99], [-11.89, -2.18, 7.14], [-16.26, 0.4, 7.04], [-13.51, 0.41, 7.04], [-8.93, -0.61, 7.28], [-11.91, 0.29, 7.57], [-14.89, 1.0, 7.91], [-11.0, 2.99, 7.96], [-9.84, -3.61, 7.96], [-8.93, -2.07, 8.2], [-11.91, 1.72, 8.79], [-7.48, -2.5, 9.24], [-10.38, -2.5, 9.25], [-11.91, -1.73, 9.38], [-10.45, -0.09, 9.34], [-7.42, -0.09, 9.34], [-11.91, -5.12, 9.68], [-10.4, -4.23, 9.63], [-13.42, -4.23, 9.63], [-8.93, -1.79, 10.05], [-11.91, 1.98, 10.63], [-9.85, -3.07, 10.9], [-8.01, -3.07, 10.9], [-11.91, -1.04, 10.98], [-8.93, -0.21, 10.94], [-11.91, 0.64, 11.71], [-10.44, -0.43, 11.84], [-7.43, -0.43, 11.84], [-11.91, -4.72, 11.89], [-12.84, -2.19, 11.99], [-10.98, -2.19, 11.99], [-13.96, -6.11, 13.26], [-12.84, 0.48, 13.26], [-8.93, -3.58, 13.35], [-7.43, -1.27, 13.41], [-10.44, -1.27, 13.41], [-11.91, -2.34, 13.53], [-8.93, -1.45, 14.26], [-11.91, -0.66, 14.28], [-13.96, 1.35, 14.36], [-12.84, -5.25, 14.36], [-11.91, -3.72, 14.6], [-14.89, 0.07, 15.22], [-10.44, -4.1, 15.6], [-13.38, -4.1, 15.6], [-8.93, -3.23, 15.65], [-7.44, -1.67, 15.82], [-10.42, -1.67, 15.82], [-11.91, -0.11, 15.98], [-13.38, -5.83, 16.03], [-13.42, 0.77, 16.03], [-11.91, -3.41, 16.41], [-14.89, 0.38, 17.04], [-12.84, -4.68, 17.27], [-10.98, -4.68, 17.27], [-8.93, -2.68, 17.36], [-11.91, -1.89, 17.37], [-8.93, -0.99, 18.1], [-7.46, -2.06, 18.23], [-10.4, -2.06, 18.23], [-11.91, 0.25, 18.28], [-9.86, -3.82, 18.38], [-10.98, 2.78, 18.38], [-8.0, -1.15, 19.65], [-9.86, -1.15, 19.65], [-11.91, -5.21, 19.74], [-10.4, -2.9, 19.8], [-7.46, -2.9, 19.8], [-11.91, 2.62, 19.92], [-11.9, -3.1, 20.68], [-8.94, -2.31, 20.65], [-10.98, -0.25, 20.75], [-6.89, -0.27, 20.74], [-11.91, 1.28, 21.01], [-11.91, -1.54, 21.58], [-13.42, -5.69, 21.99], [-13.38, 0.9, 22.03], [-11.91, -4.82, 21.96], [-10.41, -3.25, 22.33], [-13.4, -3.23, 22.31], [-8.94, -1.66, 22.29], [-7.42, -0.88, 22.39], [-10.45, -0.85, 22.4], [-11.91, 1.5, 22.92], [-11.91, -1.32, 23.4], [-12.84, 0.22, 23.72], [-16.93, 0.26, 23.67], [-11.9, -4.44, 23.73], [-8.93, -3.65, 24.13], [-11.88, -2.8, 24.29], [-10.55, -3.83, 24.67], [-13.3, -3.88, 24.59], [-9.03, -1.24, 24.54], [-12.77, -5.57, 24.73], [-14.05, 1.01, 24.75], [-12.12, -3.14, 48.98], [-14.13, 1.33, 47.13], [-14.48, -2.84, 47.19], [-13.13, -0.85, 45.59], [-13.49, -5.01, 45.5], [-12.15, -3.03, 43.93], [-15.48, -0.6, 43.94], [-14.5, -2.76, 41.85], [-14.13, 1.36, 41.85], [-13.5, -4.97, 39.73], [-13.13, -0.85, 39.73], [-15.49, -0.56, 38.17], [-12.14, -3.03, 38.17], [-14.5, -2.75, 36.6], [-14.13, 1.38, 36.6], [-13.13, -0.84, 34.48], [-13.51, -4.96, 34.48], [-12.13, -3.01, 32.39], [-15.51, -0.53, 32.38], [-14.12, 1.38, 30.83], [-14.51, -2.71, 30.84], [-13.12, -0.78, 29.25], [-13.5, -4.89, 29.33], [-12.13, -3.06, 27.4], [-8.39, -1.49, 48.98], [-10.41, 2.98, 47.13], [-10.76, -1.19, 47.19], [-9.41, 0.8, 45.59], [-9.77, -3.36, 45.5], [-8.43, -1.38, 43.93], [-11.76, 1.04, 43.94], [-10.78, -1.11, 41.85], [-10.4, 3.01, 41.85], [-9.78, -3.32, 39.73], [-9.41, 0.8, 39.73], [-11.77, 1.09, 38.17], [-8.42, -1.39, 38.17], [-10.78, -1.1, 36.6], [-10.41, 3.02, 36.6], [-9.41, 0.81, 34.48], [-9.78, -3.31, 34.48], [-8.42, -1.38, 32.39], [-11.76, 1.11, 32.38], [-10.38, 3.06, 30.77], [-10.76, -1.06, 30.8], [-9.42, 0.86, 29.27], [-9.79, -3.27, 29.27], [-11.73, 1.25, 27.21], [-4.67, 0.15, 48.98], [-6.69, 4.63, 47.13], [-7.03, 0.46, 47.19], [-5.69, 2.44, 45.59], [-6.05, -1.71, 45.5], [-4.71, 0.27, 43.93], [-8.03, 2.69, 43.94], [-7.05, 0.54, 41.85], [-6.68, 4.66, 41.85], [-6.06, -1.67, 39.73], [-5.69, 2.45, 39.73], [-8.05, 2.74, 38.17], [-4.7, 0.26, 38.17], [-7.06, 0.55, 36.6], [-6.68, 4.67, 36.6], [-5.69, 2.46, 34.48], [-6.06, -1.66, 34.48], [-4.7, 0.28, 32.37], [-8.05, 2.78, 32.37], [-6.71, 4.71, 30.72], [-7.08, 0.58, 30.82], [-5.72, 2.51, 29.3], [-6.11, -1.57, 29.26], [-5.8, 0.53, 27.02], [-0.95, 1.8, 48.98], [-2.96, 6.28, 47.13], [-3.31, 2.11, 47.19], [-1.97, 4.09, 45.59], [-2.33, -0.06, 45.5], [-0.99, 1.92, 43.93], [-4.31, 4.34, 43.94], [-3.33, 2.19, 41.85], [-2.96, 6.31, 41.85], [-2.34, -0.03, 39.73], [-1.97, 4.1, 39.73], [-4.33, 4.39, 38.17], [-0.98, 1.91, 38.17], [-3.34, 2.2, 36.6], [-2.96, 6.32, 36.6], [-1.97, 4.11, 34.48], [-2.34, -0.01, 34.48], [-0.98, 1.92, 32.37], [-4.35, 4.41, 32.35], [-2.98, 6.31, 30.75], [-3.35, 2.22, 30.77], [-1.94, 4.15, 29.28], [-2.37, 0.05, 29.22], [-0.89, 1.93, 27.38]], "largest_force_eV_per_A": 0.074}, "notes_on_the_results": {"warnings": ["Alone, the slab of MgB₇ has states deep in its gap, as a face that isn't fully reconstructed does. Its bare levels, the dipole and the work may therefore be far from a real surface's, and so may the line-up where the crystals hardly bond.", "KNdS₂'s bare levels, and so the dipole, are those of its partly filled plane, and may be far from a real surface's. So may the line-up, where the crystals hardly bond.", "The joined cell has next to no gap in r²SCAN, so the offsets depend on how the states there are filled.", "The joined cell has rearranged, moving an atom of K in KNdS₂ by 4.0 Å, and another search could end elsewhere.", "Alone, the slab of KNdS₂ has rearranged, moving an atom of K by 3.9 Å, much as in the joined cell. Its bare levels are that slab's, and the work is measured against it."]}, "run_times": ["structure search with the learned potential PET-MAD and D3 (384 atoms): 1,106 s on 16 vCPUs (Intel Xeon).", "r²SCAN+rVV10 potentials and edges of a bulk crystal in our DFT code, 2 runs (4 to 32 atoms): 8 to 11 s each on 16 vCPUs (Intel Xeon).", "HSE06 band edges of a bulk crystal in our DFT code (32 atoms): 22 s on 16 vCPUs (Intel Xeon).", "HSE06 band edges of a bulk crystal in our DFT code (4 atoms): 13 s on 16 vCPUs (AMD EPYC).", "r²SCAN+rVV10 relaxation of a slab in our DFT code, 3 runs (96 to 384 atoms): 222 to 3,941 s each on 16 vCPUs (AMD EPYC, Intel Xeon).", "r²SCAN+rVV10 single point of a slab in our DFT code, 3 runs (96 to 384 atoms): 115 to 933 s each on 16 vCPUs (Intel Xeon)."]}